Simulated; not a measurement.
{"formula": "Fr2AuCl4", "space_group": "P4/mmm", "property": "relaxed structure and formation energy", "method": {"name": "r²SCAN+rVV10", "program": "dft", "known_error": "On compounds with a large volume per atom in our tests, it missed measured formation enthalpies by 0.06 eV per atom and volumes by 1.7% on average."}, "notes": ["A learned potential took the relaxation's first steps, and DFT finished it. No distortion of lower symmetry was looked for, except any that an order of spins or orbitals brings, so the crystal may be unstable against one.", "The values with spin–orbit coupling rest on a further run, with no atom moved and the spins started along c. All the others leave it out.", "The hull is built from a list of measured and predicted phases of these elements, in the same method. Most of those were relaxed by a learned potential and then loosely by DFT, which in a few left the potential's cell as it was.", "The formation energy is relative to bcc Fr (a calculated form, as the solid has never been made), fcc Au and Cl₂ molecules.", "Our list of phases has no other structure of this formula, so none was compared.", "Nearly all the compounds of Fr from which the hull is built are copies of like elements' compounds, so a missing competing phase is likelier than usual.", "Francium has no stable isotope, so this crystal is radioactive.", "Its gap is called direct or indirect in the zone of the magnetic cell, which is twice as large as the crystal's primitive cell and folds its bands.", "Without a U, the gap in r²SCAN+rVV10 of a compound with moments on an open d shell can be several times too narrow.", "r²SCAN+rVV10 can choose the wrong magnetic order, or give one to a crystal that really has none."], "structure": {"cell": {"a": 7.669, "c": 4.633}, "sites": [["Fr", "2e", 0, 0.5, 0.5], ["Au", "1a", 0, 0, 0], ["Cl", "4j", 0.225, 0.225, 0]], "relaxed_in": "r²SCAN+rVV10", "before_relaxation": {"source": "a guess, made by putting other elements into another crystal's structure, with its cell estimated from like compounds, by learned potentials and a fit to DFT's volumes", "space_group": "P4/mmm", "cell": {"a": 7.729, "c": 4.617}, "sites": [["Fr", "2e", 0, 0.5, 0.5], ["Au", "1a", 0, 0, 0], ["Cl", "4j", 0.2271, 0.2271, 0]]}}, "values": {"formation_energy_eV_per_atom": -1.494, "energy_above_hull_meV_per_atom": 83, "band_gap_eV": 0.85, "gap_is_direct": false, "least_direct_gap_eV": 0.87, "density_g_per_cm3": 4.78, "volume_Å3_per_atom": 38.92, "magnetic_order": "antiferromagnetic", "kind_of_order_is_decided_in_this_method": true, "net_moment_μB_per_formula_unit": 0.0, "formation_energy_with_spin_orbit_eV_per_atom": -1.492, "band_gap_with_spin_orbit_eV": 0.82, "dimensions_of_bonding": 3, "is_polar": false, "nearest_neighbours_Å": {"Au–Cl": 2.44, "Fr–Cl": 3.58}, "neighbours": {"Fr": "8 Cl at 3.58 Å [distorted FrCl₈ cube]", "Au": "4 Cl at 2.44 Å [AuCl₄ square]", "Cl": "1 Au at 2.44 Å and 4 Fr at 3.58 Å"}, "lowest_mixture_of_other_formulas": [{"formula": "FrAuCl3", "space_group": "I4/mmm", "share_of_atoms": 0.714, "formation_energy_eV_per_atom": -1.301, "structure_is_by_analogy": true}, {"formula": "FrCl", "space_group": "Pm-3m", "share_of_atoms": 0.286, "formation_energy_eV_per_atom": -2.266, "structure_is_by_analogy": true}], "energy_above_that_mixture_meV_per_atom": 83}, "notes_on_the_results": {"notes": ["The relaxed crystal is itself among the listed phases, one built by analogy with a form of Cs₂AuCl₄."]}, "run_times": {"relaxation_and_ground_state": ["The learned potential PET-MAD, first guess at the structure, which DFT may not use (7 atoms): 9 s on 4 vCPUs (AMD EPYC).", "r²SCAN+rVV10 single point, 10 runs: from 21 s (7 atoms, 72 k-points, light settings) to 2.0 min (14 atoms, 32 k-points, spin-polarised, light settings) on 4 vCPUs (Intel Xeon), summing to 12 min.", "r²SCAN+rVV10 relaxation, 3 runs (spin-polarised): from 41 s (7 atoms, 144 k-points, 2 steps) to 1.7 min (14 atoms, 72 k-points, 4 steps) on 16 vCPUs (Intel Xeon), summing to 3.5 min.", "r²SCAN+rVV10 single point with band energies, 3 runs (14 atoms, spin-polarised): from 40 s (3×3×3 k-mesh, bands at 10 k-points) to 58 s (72 k-points, bands at 36 k-points) on 16 vCPUs (Intel Xeon), summing to 2.6 min.", "r²SCAN+rVV10+SOC single point with band energies (14 atoms, 3×3×3 k-mesh, bands at 10 k-points): 3.8 min on 16 vCPUs (Intel Xeon).", "Together these used 3.5 vCPU-hours."]}}